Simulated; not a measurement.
{"series": "Core-level shifts of the host's atoms around an interstitial guest next to a vacancy of O in Hf₀.₅Zr₀.₅O₂ in hafnia's polar orthorhombic form, with Hf and Zr in alternate (001) planes", "what_changes": "the guest and the charge, and with them at times the shape or the kind of site", "about": "These values are gathered from the members' own records, and the series may have further members that aren't given here. A pair of members is compared in the methods that have both. The methods disagree on it if two put it in opposite orders, each by more than any stated margin, and it's otherwise too close to tell if one is within that margin. Signs are counted likewise. A percentage is null where the mean size is within the margin. Agreement between methods doesn't show that they're right.", "quantities": [{"quantity": "the Hf 4f shift of the defect's own Hf, or else of the one whose bonds it changes most, or if our count of bonds finds none, of the one within 5.5 Å that has the largest initial-state shift, against its own site in the perfect crystal (or, if it's on none, the mean of the sites), in eV", "methods_and_checks": ["Each is a ΔSCF shift in VASP, with a whole core hole, on r²SCAN's structure in a cell of 144 sites, and is positive for a higher binding energy. A small v is a vacancy. This method missed its lab check: r²SCAN's shifts of hosts' atoms were a mean 56% off those measured for the same bonds at surfaces, at interfaces and in films, mostly too large at charged defects and too small at neutral ones, and its shifts of guests were 89% off. That of Si–H in silicon had the wrong sign, and no metal's line was checked. In our tests on a few gas molecules, this PAW file for Hf, with its frozen core, made Hf 4f shifts from the HfO₂ molecule's line about 0.3 eV (19%) larger than all-electron ΔSCF's in PySCF."], "members": [{"member": "v_O–H_i(+1)", "note": "The Hf is on or near a site of its own, 2.1 Å from the nearest part of the defect, and has 1 H at 2.10 Å and 6 O at 2.10 to 2.20 Å. The empty site of O is of kind 3 of 4, which has 2 Hf at 2.04 to 2.14 Å and 1 Zr at 2.17 Å in the perfect crystal. The H fills the vacancy, so this is simply H on that site.", "r²SCAN": 0.31, "HSE06": 0.32, "PBEsol": 0.29}, {"member": "v_O–H_i(-1)", "note": "The Hf is on or near a site of its own, 2.0 Å from the nearest part of the defect, and has 1 H at 1.98 Å and 6 O at 2.06 to 2.23 Å. The empty site of O is of kind 2 of 4, which has 2 Hf at 2.13 to 2.25 Å and 2 Zr at 2.13 to 2.26 Å in the perfect crystal.", "r²SCAN": -0.69, "HSE06": -0.68, "PBEsol": -0.68}, {"member": "v_O–H_i(-3)", "note": "The Hf is on or near a site of its own, 2.0 Å from the nearest part of the defect, and has 1 H at 2.04 Å and 6 O at 2.04 to 2.22 Å. The empty site of O is of kind 4 of 4, which has 2 Zr at 2.04 to 2.16 Å and 1 Hf at 2.13 Å in the perfect crystal. With the hole the lowest empty level lies only 0.17 eV in r²SCAN and 0.14 eV in PBEsol above the highest filled one, at this k-point, and the far atoms feel only part of the charge that they do of a hole in the perfect crystal (63% in r²SCAN, 56% in HSE06 and 59% in PBEsol). So some charge may have fallen towards that hole, or another final state may lie close by, and this shift is less sure.", "r²SCAN": -0.75, "HSE06": -0.72, "PBEsol": -0.68}], "agreement": {"margin": 0.1, "all methods": {"on_each_member's_sign": {"agree": 3, "disagree": 0}, "on_each_pair's_order": {"agree": 2, "disagree": 0, "too_close_to_tell": 1}}, "HSE06 against r²SCAN": {"on_each_member's_sign": {"agree": 3, "disagree": 0}, "on_each_pair's_order": {"agree": 2, "disagree": 0, "too_close_to_tell": 1}, "mean_difference": 0.0167, "mean_absolute_difference_as_percent_of_the_mean_size": 2.9, "mean_absolute_difference_in_changes_between_members_as_percent_of_their_mean_size": 1.9}, "PBEsol against r²SCAN": {"on_each_member's_sign": {"agree": 3, "disagree": 0}, "on_each_pair's_order": {"agree": 2, "disagree": 0, "too_close_to_tell": 1}, "mean_difference": 0.02, "mean_absolute_difference_as_percent_of_the_mean_size": 5.7, "mean_absolute_difference_in_changes_between_members_as_percent_of_their_mean_size": 8.5}}}, {"quantity": "the O 1s shift of any O that is bonded to H, or else of the defect's own O, or else of the one whose bonds it changes most, or if our count of bonds finds none, of the one within 5.5 Å that has the largest initial-state shift, against its own site in the perfect crystal (or, if it's on none, the mean of the sites), in eV", "methods_and_checks": ["Each is a ΔSCF shift in VASP, with a whole core hole, on r²SCAN's structure in a cell of 144 sites, and is positive for a higher binding energy. A small v is a vacancy. This method missed its lab check: r²SCAN's shifts of hosts' atoms were a mean 56% off those measured for the same bonds at surfaces, at interfaces and in films, mostly too large at charged defects and too small at neutral ones, and its shifts of guests were 89% off. That of Si–H in silicon had the wrong sign, and no metal's line was checked."], "members": [{"member": "v_O–H_i(+1)", "note": "The O is on or near a site of its own, 2.4 Å from the nearest part of the defect, and has 2 Hf at 2.10 to 2.31 Å and 2 Zr at 2.17 to 2.23 Å. It was chosen for its initial-state shift. The empty site of O is of kind 3 of 4, which has 2 Hf at 2.04 to 2.14 Å and 1 Zr at 2.17 Å in the perfect crystal. The H fills the vacancy, so this is simply H on that site.", "r²SCAN": 0.28, "HSE06": 0.29, "PBEsol": 0.26}, {"member": "v_O–H_i(-1)", "note": "The O is on or near a site of its own, 4.2 Å from the nearest part of the defect, and has 1 Hf at 2.10 Å and 2 Zr at 2.14 to 2.15 Å. It was chosen for its initial-state shift. The empty site of O is of kind 2 of 4, which has 2 Hf at 2.13 to 2.25 Å and 2 Zr at 2.13 to 2.26 Å in the perfect crystal.", "r²SCAN": -0.43, "HSE06": -0.44, "PBEsol": -0.4}, {"member": "v_O–H_i(-3)", "note": "The O is on or near a site of its own, 4.0 Å from the nearest part of the defect, and has 2 Hf at 2.05 to 2.14 Å and 2 Zr at 2.05 to 2.85 Å. The empty site of O is of kind 4 of 4, which has 2 Zr at 2.04 to 2.16 Å and 1 Hf at 2.13 Å in the perfect crystal.", "r²SCAN": -0.79, "HSE06": -0.83, "PBEsol": -0.76}], "agreement": {"margin": 0.1, "all methods": {"on_each_member's_sign": {"agree": 3, "disagree": 0}, "on_each_pair's_order": {"agree": 3, "disagree": 0}}, "HSE06 against r²SCAN": {"on_each_member's_sign": {"agree": 3, "disagree": 0}, "on_each_pair's_order": {"agree": 3, "disagree": 0}, "mean_difference": -0.0133, "mean_absolute_difference_as_percent_of_the_mean_size": 4.0, "mean_absolute_difference_in_changes_between_members_as_percent_of_their_mean_size": 4.7}, "PBEsol against r²SCAN": {"on_each_member's_sign": {"agree": 3, "disagree": 0}, "on_each_pair's_order": {"agree": 3, "disagree": 0}, "mean_difference": 0.0133, "mean_absolute_difference_as_percent_of_the_mean_size": 5.3, "mean_absolute_difference_in_changes_between_members_as_percent_of_their_mean_size": 4.7}}}, {"quantity": "the Zr 3d shift of the defect's own Zr, or else of the one whose bonds it changes most, or if our count of bonds finds none, of the one within 5.5 Å that has the largest initial-state shift, against its own site in the perfect crystal (or, if it's on none, the mean of the sites), in eV", "methods_and_checks": ["Each is a ΔSCF shift in VASP, with a whole core hole, on r²SCAN's structure in a cell of 144 sites, and is positive for a higher binding energy. A small v is a vacancy. This method missed its lab check: r²SCAN's shifts of hosts' atoms were a mean 56% off those measured for the same bonds at surfaces, at interfaces and in films, mostly too large at charged defects and too small at neutral ones, and its shifts of guests were 89% off. That of Si–H in silicon had the wrong sign, and no metal's line was checked."], "members": [{"member": "v_O–H_i(+1)", "note": "The Zr is on or near a site of its own, 2.3 Å from the nearest part of the defect, and has 6 O at 2.03 to 2.23 Å and 1 H at 2.26 Å. The empty site of O is of kind 3 of 4, which has 2 Hf at 2.04 to 2.14 Å and 1 Zr at 2.17 Å in the perfect crystal. The H fills the vacancy, so this is simply H on that site.", "r²SCAN": 0.15, "HSE06": 0.15, "PBEsol": 0.13}, {"member": "v_O–H_i(-1)", "note": "The Zr is on or near a site of its own, 2.0 Å from the nearest part of the defect, and has 1 H at 2.08 Å and 6 O at 2.13 to 2.26 Å. The empty site of O is of kind 2 of 4, which has 2 Hf at 2.13 to 2.25 Å and 2 Zr at 2.13 to 2.26 Å in the perfect crystal.", "r²SCAN": -1.63, "HSE06": -1.86, "PBEsol": -1.45}, {"member": "v_O–H_i(-3)", "note": "The Zr is on or near a site of its own, 2.0 Å from the nearest part of the defect, and has 1 H at 2.13 Å and 6 O at 2.14 to 2.85 Å. The empty site of O is of kind 4 of 4, which has 2 Zr at 2.04 to 2.16 Å and 1 Hf at 2.13 Å in the perfect crystal. With the hole the far atoms feel only part of the charge that they do of a hole in the perfect crystal (69% in r²SCAN and 74% in PBEsol). So some charge may have fallen towards that hole, or another final state may lie close by, and this shift is less sure.", "r²SCAN": -3.08, "HSE06": -3.38, "PBEsol": -2.71}], "agreement": {"margin": 0.1, "all methods": {"on_each_member's_sign": {"agree": 3, "disagree": 0}, "on_each_pair's_order": {"agree": 3, "disagree": 0}}, "HSE06 against r²SCAN": {"on_each_member's_sign": {"agree": 3, "disagree": 0}, "on_each_pair's_order": {"agree": 3, "disagree": 0}, "mean_difference": -0.177, "mean_absolute_difference_as_percent_of_the_mean_size": 10.9, "mean_absolute_difference_in_changes_between_members_as_percent_of_their_mean_size": 9.3}, "PBEsol against r²SCAN": {"on_each_member's_sign": {"agree": 3, "disagree": 0}, "on_each_pair's_order": {"agree": 3, "disagree": 0}, "mean_difference": 0.177, "mean_absolute_difference_as_percent_of_the_mean_size": 11.7, "mean_absolute_difference_in_changes_between_members_as_percent_of_their_mean_size": 12.1}}}]}